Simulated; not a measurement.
{"series": "The size of Re on a site of Al in crystals with a gap, at the charge +1", "what_changes": "the host", "about": "These values are gathered from the members' own records, and the series may have further members that aren't given here. A pair of members is compared in the methods that have both. The methods disagree on it if two put it in opposite orders, each by more than any stated margin, and it's otherwise too close to tell if one is within that margin. Signs are counted likewise. A percentage is null where the mean size is within the margin. Agreement between methods doesn't show that they're right.", "quantities": [{"quantity": "the relaxation volume with the Fermi level tied to the conduction band's edge, in Å³", "methods_and_checks": ["Plane-wave PAW DFT, from supercells' stresses, with each method on its own lattice. Against measurements, and as a share of their mean size, HSE06 missed the volumes of 12 dopants in Si, Ge, GaAs and diamond by 20% on average, the pressure shifts of 16 levels in Si, Ge, GaAs and InP by 19%, and the traceless dipoles of 6 defects in Si and diamond by 26%, with every clear sign right. Most of those levels' shifts are largely the band's own. No other host was checked, and so no oxide or nitride."], "members": [{"member": "wurtzite AlN", "HSE06": 11.0, "DD-r²SCAN": 11.2, "r²SCAN": 11.2}, {"member": "α-Al2O3", "HSE06": 16.2, "DD-r²SCAN": 16.1, "r²SCAN": 16.2}], "agreement": {"margin": 0.7, "all methods": {"on_each_member's_sign": {"agree": 2, "disagree": 0}, "on_each_pair's_order": {"agree": 1, "disagree": 0}}, "DD-r²SCAN against HSE06": {"on_each_member's_sign": {"agree": 2, "disagree": 0}, "on_each_pair's_order": {"agree": 1, "disagree": 0}, "mean_difference": 0.05, "mean_absolute_difference_as_percent_of_the_mean_size": 1.1, "mean_absolute_difference_in_changes_between_members_as_percent_of_their_mean_size": 5.8}, "r²SCAN against HSE06": {"on_each_member's_sign": {"agree": 2, "disagree": 0}, "on_each_pair's_order": {"agree": 1, "disagree": 0}, "mean_difference": 0.1, "mean_absolute_difference_as_percent_of_the_mean_size": 0.7, "mean_absolute_difference_in_changes_between_members_as_percent_of_their_mean_size": 3.8}}}]}